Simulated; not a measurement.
{"series": "Adsorption of the hydrides of group 16 on hydroxylated α-Al₂O₃(0001), with 15.3 bridging OH per nm², beyond DFT", "what_changes": "the element", "about": "These values are gathered from the members' own records, and the series may have further members that aren't given here. A pair of members is compared in the methods that have both. The methods disagree on it if two put it in opposite orders, each by more than any stated margin, and it's otherwise too close to tell if one is within that margin. Signs are counted likewise. A percentage is null where the mean size is within the margin. Agreement between methods doesn't show that they're right.", "quantities": [{"quantity": "adsorption energy, in eV", "methods_and_checks": ["Plane-wave PAW DFT, with one adsorbate in a periodic slab's cell. A learned potential proposed the poses, r²SCAN+rVV10 relaxed the best, and the other functionals took its lowest structure, which they relaxed again on metals and left as it was elsewhere, so another form may be lower in them. Each value is for the lowest structure found in which the adsorbate stays whole, counted from the clean slab and the free adsorbate, and is negative for binding. A member that reacted in every start, or in effect in its lowest structure, is missing. Reactions weren't searched for and no barrier was calculated, so a member with no remark on a lower product may be only metastable too. Members can also differ in their cell, as each one's coverage shows, and unlike surfaces in their slab's thickness and in how fully they're ended. The methods beyond DFT are single points on r²SCAN+rVV10's structures. The RPA takes the whole slab and PBEsol's orbitals, and rSE adds renormalised single excitations. A CCSD(T)-corrected value is RPA+rSE's on the slab, or failing that r²SCAN+rVV10's, plus CCSD(T)'s difference from it on a capped cluster."], "members": [{"member": "H2O", "note": "0.7 per nm²; hydrogen-bonded; in r²SCAN+rVV10 its class is unchecked against measurements; in RPA+rSE its class is unchecked against measurements", "RPA+rSE": -0.64, "RPA": -0.49, "r²SCAN+rVV10": -0.7, "rev-vdW-DF2": -0.66, "RPBE-D3": -0.6, "HSE06-D3": -0.68, "ωB97M-V": -0.62}, {"member": "H2S", "note": "0.7 per nm²; hydrogen-bonded; in r²SCAN+rVV10 its class is unchecked against measurements; in RPA+rSE its class is unchecked against measurements", "RPA+rSE": -0.37, "RPA": -0.26, "r²SCAN+rVV10": -0.44, "rev-vdW-DF2": -0.4, "RPBE-D3": -0.47, "HSE06-D3": -0.47, "ωB97M-V": -0.38}], "agreement": {"margin": 0.05, "all methods": {"on_each_member's_sign": {"agree": 2, "disagree": 0}, "on_each_pair's_order": {"agree": 1, "disagree": 0}}, "RPA against RPA+rSE": {"on_each_member's_sign": {"agree": 2, "disagree": 0}, "on_each_pair's_order": {"agree": 1, "disagree": 0}, "mean_difference": 0.13, "mean_absolute_difference_as_percent_of_the_mean_size": 25.7, "mean_absolute_difference_in_changes_between_members_as_percent_of_their_mean_size": 14.8}, "r²SCAN+rVV10 against RPA+rSE": {"on_each_member's_sign": {"agree": 2, "disagree": 0}, "on_each_pair's_order": {"agree": 1, "disagree": 0}, "mean_difference": -0.065, "mean_absolute_difference_as_percent_of_the_mean_size": 12.9, "mean_absolute_difference_in_changes_between_members_as_percent_of_their_mean_size": 3.7}, "rev-vdW-DF2 against RPA+rSE": {"on_each_member's_sign": {"agree": 2, "disagree": 0}, "on_each_pair's_order": {"agree": 1, "disagree": 0}, "mean_difference": -0.025, "mean_absolute_difference_as_percent_of_the_mean_size": 5.0, "mean_absolute_difference_in_changes_between_members_as_percent_of_their_mean_size": 3.7}, "RPBE-D3 against RPA+rSE": {"on_each_member's_sign": {"agree": 2, "disagree": 0}, "on_each_pair's_order": {"agree": 1, "disagree": 0}, "mean_difference": -0.03, "mean_absolute_difference_as_percent_of_the_mean_size": 13.9, "mean_absolute_difference_in_changes_between_members_as_percent_of_their_mean_size": 51.9}, "HSE06-D3 against RPA+rSE": {"on_each_member's_sign": {"agree": 2, "disagree": 0}, "on_each_pair's_order": {"agree": 1, "disagree": 0}, "mean_difference": -0.07, "mean_absolute_difference_as_percent_of_the_mean_size": 13.9, "mean_absolute_difference_in_changes_between_members_as_percent_of_their_mean_size": 22.2}, "ωB97M-V against RPA+rSE": {"on_each_member's_sign": {"agree": 2, "disagree": 0}, "on_each_pair's_order": {"agree": 1, "disagree": 0}, "mean_difference": 0.005, "mean_absolute_difference_as_percent_of_the_mean_size": 3.0, "mean_absolute_difference_in_changes_between_members_as_percent_of_their_mean_size": 11.1}}}]}